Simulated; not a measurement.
{"series": "Paramagnetic pairs with O on a site of C in diamond, at the charge -1", "what_changes": "its partner (a small v is a vacancy)", "about": "These values are gathered from the members' own records, and the series may have further members that aren't given here. A pair of members is compared in the methods that have both. The methods disagree on it if two put it in opposite orders, each by more than any stated margin, and it's otherwise too close to tell if one is within that margin. Signs are counted likewise. A percentage is null where the mean size is within the margin. Agreement between methods doesn't show that they're right.", "quantities": [{"quantity": "the principal hyperfine coupling of ¹³C, for the shell and along the axis where it's largest in HSE06, in MHz", "methods_and_checks": ["These are calculated by DFT in VASP, in HSE06, a dielectric-dependent PBE0, r²SCAN and PBEsol, all at HSE06's static structure, with no spin–orbit coupling. Even in the hybrids, a small isotropic part can be off by tens of per cent or more for that reason, as each record's tests on radicals show. Each cell has one k-point. For the same spin density a coupling goes as 1/S. Against measured couplings, HSE06's median error in size was 7% for nuclei other than transition-metal guests' own, which passed our check, and 39% for those, which missed it: d³ and d⁵ ions were too small, and the d⁷ and d⁸ ions of Co, Ni and Cu too large."], "members": [{"member": "Be_C, S = 1/2", "HSE06": 323.0, "DD-PBE0": 309.0, "r²SCAN": 375.0, "PBEsol": 261.0}, {"member": "Ge_C, S = 1/2", "note": "its own record has a further note; never the lowest charge", "HSE06": 308.0, "DD-PBE0": 293.0, "r²SCAN": 358.0, "PBEsol": 241.0}, {"member": "Mg_C, S = 1/2", "HSE06": 308.0, "DD-PBE0": 293.0, "r²SCAN": 358.0, "PBEsol": 237.0}, {"member": "O_C, S = 1/2", "HSE06": 337.0, "DD-PBE0": 311.0, "r²SCAN": 372.0, "PBEsol": 209.0}, {"member": "Sn_C, S = 1/2", "note": "its own record has a further note. Its name describes its structure poorly.", "HSE06": 175.0, "DD-PBE0": 164.0, "r²SCAN": 173.0, "PBEsol": 135.0}, {"member": "v_C, S = 3/2", "note": "another state is close", "HSE06": 129.0, "DD-PBE0": 124.0, "r²SCAN": 138.0, "PBEsol": 111.0}], "agreement": {"margin": 1.0, "all methods": {"on_each_member's_sign": {"agree": 6, "disagree": 0}, "on_each_pair's_order": {"agree": 11, "disagree": 3, "too_close_to_tell": 1}}, "DD-PBE0 against HSE06": {"on_each_member's_sign": {"agree": 6, "disagree": 0}, "on_each_pair's_order": {"agree": 14, "disagree": 0, "too_close_to_tell": 1}, "mean_difference": -14.3, "mean_absolute_difference_as_percent_of_the_mean_size": 5.4, "mean_absolute_difference_in_changes_between_members_as_percent_of_their_mean_size": 8.0}, "r²SCAN against HSE06": {"on_each_member's_sign": {"agree": 6, "disagree": 0}, "on_each_pair's_order": {"agree": 13, "disagree": 1, "too_close_to_tell": 1}, "mean_difference": 32.3, "mean_absolute_difference_as_percent_of_the_mean_size": 12.5, "mean_absolute_difference_in_changes_between_members_as_percent_of_their_mean_size": 27.5}, "PBEsol against HSE06": {"on_each_member's_sign": {"agree": 6, "disagree": 0}, "on_each_pair's_order": {"agree": 11, "disagree": 3, "too_close_to_tell": 1}, "mean_difference": -64.3, "mean_absolute_difference_as_percent_of_the_mean_size": 24.4, "mean_absolute_difference_in_changes_between_members_as_percent_of_their_mean_size": 43.7}}}]}